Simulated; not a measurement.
{"property": "local vibrational modes of a defect", "host": "polar orthorhombic HfO₂", "formula": "HfO2", "defect": "Mg on a site of Hf paired with Si on a site of Hf", "symbol": "Mg_Hf–Si_Hf", "charge": "-2", "space_group_of_the_host": "Pca2_1", "series": ["Local modes of Si on a site of Hf paired with another defect, in polar orthorhombic HfO₂", "Local modes of Mg_Hf–Si_Hf in polar orthorhombic HfO₂, by charge", "Local modes of Mg_Hf–Si_Hf(-2) across hosts"], "method": "Every value is calculated by DFT, and not measured, in the plane-wave PAW program VASP 6.6.1, and is in the meta-GGA r²SCAN unless it's under another method's name. The cell has 96 sites, on the lattice of r²SCAN in our DFT code, with one mean-value k-point, a cutoff of 500 eV and the PAW files Hf_sv_GW, Mg, O_GW_new and Si. Its charge has a uniform background, and its forces no correction for that. Each run began with a rough one in PBEsol, from neutral atoms, whose mismatch in charge can set off a BRMIX warning there. The form and spin that it starts from were the lowest at this charge in HSE06, in a search of many sites, shapes and spins in our DFT code, on an earlier build, in which this charge is stable for some Fermi levels. That leaves out states whose carrier spreads into the host's bands. Such a search misses a lower form in about 4% of cases. r²SCAN relaxed that start, and moved the light atom (Si#1) by ±0.02 Å along three axes. The other force constants began as the perfect supercell's in r²SCAN, with guessed springs for new bonds. Those that a local mode needs were then calculated, by further moves along it, until at least 95% of it lay along calculated moves. That analysis is by our own code. To compare methods, the screened hybrid HSE06 and the GGAs PBEsol and RPBE were each set to relax the defect in that cell, and to move it there along the highest of those modes, up to three (only the highest of a degenerate set), allowing for a small change in their shape. All keep that one lattice. Each method's own would change its values. There is no dispersion term, spin–orbit coupling, temperature or zero-point expansion of the lattice.", "lab_check": "For modes of heavier atoms, r²SCAN passed a check against 45 measured lines in semiconductors, with none in an oxide. It found no mode for one. Its harmonic values of the rest were 2.0% off on average and 9% at worst, and its changes between defects in one host were 8% off, with the right sign in 269 of the 270 that were over 3%. HSE06 was about 2% off, and PBEsol and RPBE 3 to 4% too low. Over both H and heavier atoms, 45 isotope shifts were 4.6% off. Most of the measured lines were read in abstracts, reviews and tables, and no mode in a gap of the host's bands was among them.", "known_error": "In 95 defects in oxides, nitrides and other crystals with wide gaps, a cell of about twice this size changed local modes by 0.5% on average and 2.6% at most, but for one that relaxed otherwise. A 2×2×2 k-mesh changed those of about 120 defects by 0.2% on average and 3% at most. Harder PAW files at 950 eV changed 115 defects' modes by 0.5% on average and 7% at most. Moving every atom changed three defects' by at most 0.2%. A mode near a band's edge can count as local in one cell and not in another, and one can be missed if it's weakly localised, above all in a gap, or if it lies mostly on a displaced neighbour. Under 1,000 cm⁻¹ HSE06's values, which come from its forces, are now and then rough. ", "definitions": "A local mode here lies outside the perfect crystal's phonon bands (over 1% above their top, or in a gap and 2.5% clear of them), and has at least 30% of its kinetic energy on the light atoms and their neighbours. The defect's other atoms may have modes of their own, which are given apart, and only where they were calculated and lie over 2% above the bands. The point group is that of the atoms within about 3 Å of the defect, to 0.05 Å. Modes that it makes degenerate are given as one, at their mean, since the cell's shape and its k-points can split them, and can lower the point group too. Wavenumbers are harmonic unless they're called anharmonic, and are for each element's commonest isotope. Whether a mode shows in infrared absorption or Raman scattering isn't calculated. A light atom's force constants and own wavenumbers are with every other atom held, along its three principal axes, and aren't lines of a spectrum. Its quartiles are those of the wavenumbers among which its kinetic energy along that axis is shared once all atoms move. Inside the host's bands these are rough, since they rest mostly on the perfect crystal's force constants, and are no sharp lines. A small v is a vacancy.", "notes": ["In the search r²SCAN preferred a somewhat different structure, so in r²SCAN this one may be metastable."], "structure_in_r²SCAN": {"shape": "One Mg lies 0.33 Å from a 7-fold site of Hf, with 6 O at 2.00 to 2.56 Å. One Si lies 0.58 Å from a 7-fold site of Hf, with 5 O at 1.68 to 1.95 Å. Those two atoms are 3.54 Å apart.", "point_group": "C1", "atoms_Å": {"Si#1": "0.000 0.000 0.000", "O#2": "-0.385 -0.725 1.462", "O#3": "0.954 -1.135 -0.812", "O#4": "-1.438 -0.533 -0.943", "O#5": "1.310 1.093 0.607", "O#6": "-1.085 1.465 0.684", "Mg#7": "0.486 -2.155 -2.763"}, "largest_force_left_eV/Å": 0.009}, "electrons_in_r²SCAN": {"net_spin_μB": 0, "least_gap_within_one_spin_at_the_k_point_eV": 4.8, "energies_of_other_net_spins_above_it_unrelaxed_eV": {"2 μB": 4.87}}, "top_of_the_host's_phonon_bands_in_r²SCAN": "786 cm⁻¹, from the force constants of a perfect cell of 144 sites. Those lack the long-range field of the longest longitudinal optical waves, which may lie higher, or in a gap. Without that field a gap among the optical bands can also close, and a mode in it then isn't listed.", "local_modes": [{"r²SCAN_wavenumber_cm⁻¹": 843, "degeneracy": 1, "lies": "7% above the host's phonon bands", "motion": "It mainly stretches O#2–Si#1.", "shares_of_its_kinetic_energy": {"O#2": 0.69, "Si#1": 0.18, "O#6": 0.02}, "moves_for_a_longest_of_1": {"Si#1": "0.07 0.19 -0.33", "O#2": "-0.03 -0.65 0.76", "O#3": "0.10 -0.10 0.00", "O#4": "-0.10 -0.06 -0.04", "O#5": "0.08 0.05 0.03", "O#6": "-0.11 0.15 -0.02"}, "changes_of_bonds_with_those_moves": {"Si#1–O#2": 1.34, "Si#1–O#6": 0.18}, "isotopes_in_r²SCAN": [{"change": "³⁰Si in place of ²⁸Si at Si#1", "wavenumber_cm⁻¹": 838, "shift_cm⁻¹": -4.7}, {"change": "¹⁸O in place of ¹⁶O at O#2", "wavenumber_cm⁻¹": 812, "shift_cm⁻¹": -31.3}], "by_method_cm⁻¹": {"r²SCAN": 843, "HSE06": 854, "PBEsol": 813, "RPBE": 815}, "methods'_range_as_%_of_their_mean": 5.0}, {"r²SCAN_wavenumber_cm⁻¹": 804, "degeneracy": 1, "lies": "2% above the host's phonon bands, but so near them that the longest longitudinal optical waves, which the cell lacks, may reach it", "motion": "It mainly stretches O#3–Si#1.", "shares_of_its_kinetic_energy": {"O#3": 0.46, "Si#1": 0.19, "O#4": 0.02}, "moves_for_a_longest_of_1": {"Si#1": "-0.27 0.23 0.34", "O#2": "0.11 -0.02 -0.11", "O#3": "0.70 -0.61 -0.37", "O#4": "-0.18 -0.06 -0.11", "O#5": "0.08 0.01 0.00", "O#6": "-0.04 0.08 -0.01", "Mg#7": "-0.04 0.01 -0.05"}, "changes_of_bonds_with_those_moves": {"Si#1–O#2": -0.37, "Si#1–O#3": 1.45, "Si#1–O#4": 0.25, "Si#1–O#6": -0.36}, "isotopes_in_r²SCAN": [{"change": "³⁰Si in place of ²⁸Si at Si#1", "wavenumber_cm⁻¹": 799, "shift_cm⁻¹": -5.1}, {"change": "¹⁸O in place of ¹⁶O at O#3", "no_value": "It then mixes with other modes, or no longer counts as local."}], "by_method_cm⁻¹": {"r²SCAN": 804, "HSE06": 806, "PBEsol": 782, "RPBE": 803}, "methods'_range_as_%_of_their_mean": 3.0}], "light_atoms_in_r²SCAN": [{"atom": "Si#1", "neighbours_Å": {"O#2": 1.677, "O#3": 1.69, "O#4": 1.8, "O#5": 1.811, "O#6": 1.947}, "principal_axes": [{"axis": "-0.42 -0.09 0.90", "force_constant_eV/Å²": 34.7, "own_wavenumber_cm⁻¹": 581, "quartiles_cm⁻¹": [340, 530, 800]}, {"axis": "-0.22 0.98 0.00", "force_constant_eV/Å²": 24.0, "own_wavenumber_cm⁻¹": 483, "quartiles_cm⁻¹": [310, 420, 570]}, {"axis": "0.88 0.20 0.43", "force_constant_eV/Å²": 20.8, "own_wavenumber_cm⁻¹": 449, "quartiles_cm⁻¹": [340, 430, 520]}]}], "bonds_by_method_Å": {"mean from Si#1 to O#2 and O#3": {"r²SCAN": 1.684, "HSE06": 1.682, "PBEsol": 1.696, "RPBE": 1.692}}, "host_crystal": {"primitive_cell_Å": ["0.0000 5.0301 0.0000", "0.0000 0.0000 5.0588", "5.2461 0.0000 0.0000"], "supercell_matrices": {"96 sites": [[0, 0, 2], [1, 2, 0], [-2, 0, 1]]}}, "run_times": ["r²SCAN relaxation, force constants and local modes, in VASP, in the small cell (96 atoms): 3,780 s on 16 vCPUs (AMD EPYC).", "HSE06 relaxation and displacements, in VASP, in the small cell (96 atoms): 8,032 s on 32 vCPUs (Intel Xeon).", "PBEsol relaxation and displacements, in VASP, in the small cell (96 atoms): 1,643 s on 16 vCPUs (AMD EPYC).", "RPBE relaxation and displacements, in VASP, in the small cell (96 atoms): 2,178 s on 16 vCPUs (AMD EPYC).", "r²SCAN single point at another spin, in VASP, in the small cell (96 atoms): 323 s on 32 vCPUs (Intel Xeon)."]}